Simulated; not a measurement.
{"series": "Thermal ALD from MoF6 and SiH2Cl2", "what_changes": "the film or its face", "about": "These values are gathered from the members' own records, and the series may have further members that aren't given here. A pair of members is compared in the methods that have both. The methods disagree on it if two put it in opposite orders, each by more than any stated margin, and it's otherwise too close to tell if one is within that margin. Signs are counted likewise. A percentage is null where the mean size is within the margin. Agreement between methods doesn't show that they're right.", "quantities": [{"quantity": "the width of the film's window of self-limited growth up to 400 °C, in K (25 for each temperature in it)", "methods_and_checks": ["Our own mean-field simulations of thermal ALD on one face of the film, every 25 °C from 50 to 650 °C, with rate constants from plane-wave DFT: rev-vdW-DF2's structures and vibrations, and each functional's single points. Doses are 10 Pa of the precursor for 2 s and 100 Pa of each co-reactant for 10 s. optB88-vdW is close kin to rev-vdW-DF2, and RPBE has no dispersion, which can give a molecule a false barrier to landing. The model has only the film's own surface and buries free carbon only where a quantity says so, so it can miss the decomposition that ends a real window. It assumes that by-products never return, so that an uphill cycle can run, that a dose of Si or B limits itself, and that just one layer of a compound film can react in a cycle, and mixes freely. It also assumes that H and a co-reactant's own species don't crowd the precursor's, though in DFT's layers they do. Many windows rest on that, so a note gives rev-vdW-DF2's value with shared crowding where it differs. Each cycle has its own list of steps, whose choice can change a carbon-bearing precursor's growth hundreds of times, and decide whether there is any. A full layer can jam, since a step's products need their whole size in it, which can give a false lack of growth. Growth can be very sensitive to those sizes: making one residue 7% smaller cut one cycle's a hundredfold, and giving fragments that differ only in H their own sizes, in place of one, moved some onsets by over 200 K, in several functionals alike. Growth counts as the film's where it's near its composition, the precursor doesn't go on depositing with its residues, and no one foreign solid stays favoured, with over one atom a nm² of its foreign elements on the face, through all the doses (in unlimited growth, the precursor's) of the last cycle, or of most of the last ones where they swing. One usually is after some dose, so a real film may be impure. Growth doesn't count as self-limited where a longer dose of the precursor, or of a co-reactant with Al or Zn, was found to raise the deposit steeply, to several layers. All four functionals put every checked deposition from a halide, a carbonyl or RuO4 too far uphill, by about half of its enthalpy's mean size, so a lack of growth, or etching, may be false even where they agree. This model missed our pass mark against published processes (70% of each outcome right, and temperatures within 50 K, better than guessing their median and 75% in order). So did an earlier version, whose cases guided its changes. It ran at its own doses, on flat faces, and is fitted to no case, but wasn't built blind to any. Growth counted, self-limited or not, at any temperature that the paper tried, unless one foreign solid stayed favoured. The figures are rev-vdW-DF2's. Its new cases are too few for a pass. Of 6 processes that grew the metal, it grew it in 3, but all of those are just old cases with one more dose. In 6 that grew an oxide or a nitride, it grew no metal, but nothing else either. For 7 precursors, its temperatures of decomposition were a mean 219 K from the published ones (42% of the absolute temperature; +162 K with its sign), or 120 K (23%; +40 K) if their carbon can become graphite, against 85 K for guessing their median. Many of the published ones are only upper bounds, and one is disputed. On the old cases, which are no test of the changes, it grew the metal in 19 of the 24 that did (RPBE in 4, and rev-vdW-DF2 in 2 if every adsorbate crowds every other), and wrongly in 3 of the 11 that didn't. It was off by 78 K (16%; +58 K) in 18 lowest reported temperatures of growth, against 47 K for guessing, and by 267 K (50%; +255 K) in 8 of decomposition, or 126 K (24%; +37 K) with graphite, against 86 K. Temperatures outside 50 to 650 °C count as those ends, and without graphite 9 of the 15 precursors didn't decompose below 650 °C. Most of the processes that grew the metal burn the ligands of Ru, Rh or Ir, and none confirms the model's growth from a chloride, or of a silicide or an aluminide. The model also missed our pass mark on published processes for Co, Cu, Ni, Pt, W and four nitrides, with no silicide or aluminide among them. They were listed beforehand, but the model was then changed after runs on closely related cycles, and a few weren't calculated. In rev-vdW-DF2 it grew the metal in 13 of 15 that did (7 if every adsorbate crowds every other, and 4 in RPBE), though two of those were only a Cu precursor's own decomposition. The count stayed at 13 until more of nitrogen's steps were added, which made it 14, but that came after these results had been seen, so the gain is no test. It grew the metal in just 2 of 12 more that had been set aside as poorer tests. It grew a conducting nitride in 2 of 10 that did, and only from 450 °C. Of 28 that gave an oxide, another nitride or nothing, it wrongly grew the conductor in 11 (4 with that crowding), and nothing in 14. With O₂ or O₃ as the only co-reactant, all 12 processes of Co, Cu, Ni and W really gave oxides, but it gave the metal in 7. It was off by a mean 122 K (23% of the absolute temperature; +89 K with its sign) in 11 lowest reported temperatures of growth, most of all on the nitrides, against 79 K for guessing their median. In 11 temperatures of decomposition, many only bounds and none on Cu or Ni, it was off by 264 K (51%; +264 K), or 135 K (26%; +84 K) with graphite, against 66 K. Those figures count as 650 °C the 2 that didn't grow below that, and the 7 that didn't decompose (1 with graphite)."], "members": [{"member": "Mo₃Si(110)", "note": "MoF4 leaves as fast as its vapour pressure in the model allows at 200 to 225 °C in r²SCAN+rVV10. That rate is an upper bound, and the pressure can be several powers of ten off, so any etching, onset or end of growth there is unsure. In rev-vdW-DF2 at 175 to 400 °C a dose converts or removes nearly all of the main solid in the one layer within reach, so with a deeper reach it might go on. Near or below the simulated amounts of F*, DFT's layers rebuild the face or react, so their saturation is unsure, and a real face may go on reacting.", "rev-vdW-DF2": 0.0, "r²SCAN+rVV10": 0.0, "optB88-vdW": 0.0, "RPBE": 0.0}, {"member": "Mo₅Si₃(110)", "note": "Whether the film grows up to 400 °C in rev-vdW-DF2 is reversed if a metal atom can join or leave the film with one halogen, as at a kink. In rev-vdW-DF2 at 250 to 400 °C a dose converts or removes nearly all of the main solid in the one layer within reach, so with a deeper reach it might go on. Near or below the simulated amounts of F*, DFT's layers rebuild the face or react, so their saturation is unsure, and a real face may go on reacting.", "rev-vdW-DF2": 0.0, "r²SCAN+rVV10": 0.0, "optB88-vdW": 0.0, "RPBE": 25.0}], "agreement": {"margin": 25.0, "all methods but RPBE": {"on_each_member's_sign": {"agree": 0, "disagree": 0, "too_close_to_tell": 2}, "on_each_pair's_order": {"agree": 0, "disagree": 0, "too_close_to_tell": 1}}, "all methods": {"on_each_member's_sign": {"agree": 0, "disagree": 0, "too_close_to_tell": 2}, "on_each_pair's_order": {"agree": 0, "disagree": 0, "too_close_to_tell": 1}}, "r²SCAN+rVV10 against rev-vdW-DF2": {"on_each_member's_sign": {"agree": 0, "disagree": 0, "too_close_to_tell": 2}, "on_each_pair's_order": {"agree": 0, "disagree": 0, "too_close_to_tell": 1}, "mean_difference": 0.0, "mean_absolute_difference_as_percent_of_the_mean_size": null, "mean_absolute_difference_in_changes_between_members_as_percent_of_their_mean_size": null}, "optB88-vdW against rev-vdW-DF2": {"on_each_member's_sign": {"agree": 0, "disagree": 0, "too_close_to_tell": 2}, "on_each_pair's_order": {"agree": 0, "disagree": 0, "too_close_to_tell": 1}, "mean_difference": 0.0, "mean_absolute_difference_as_percent_of_the_mean_size": null, "mean_absolute_difference_in_changes_between_members_as_percent_of_their_mean_size": null}, "RPBE against rev-vdW-DF2": {"on_each_member's_sign": {"agree": 0, "disagree": 0, "too_close_to_tell": 2}, "on_each_pair's_order": {"agree": 0, "disagree": 0, "too_close_to_tell": 1}, "mean_difference": 12.5, "mean_absolute_difference_as_percent_of_the_mean_size": null, "mean_absolute_difference_in_changes_between_members_as_percent_of_their_mean_size": null}}}]}